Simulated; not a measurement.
{"material": "P4₂/mnm SnO₂(110) on R3m RbIO₃(11-20)", "family": "junctions of semiconductors and insulators", "design": {"substrate": "RbIO3", "film": "SnO2", "fit": 1}, "method": "One abrupt interface between two stoichiometric slabs in vacuum, at 0 K, with the film strained to the substrate. Indices are on the axes of each space group's standard setting. Each crystal was relaxed beforehand in r²SCAN+rVV10 in VASP. The learned potential PET-MAD ranked its faces and endings, and with D3 chose the arrangement, and but for magnetic metals and some other magnets set the film's thinning and inner displacements and each slab's far face, which DFT holds as they are. r²SCAN+rVV10 in our DFT code (PAW, 480 eV, dipole correction) relaxed up to 6 Å on each side of the interface, and the same atoms of each slab alone, for up to three pairs of endings. The values are those of the pair with the highest work of separation less the cost of its two cuts, which is the potential's less what the bare slabs gain in DFT. Band edges are those of the unstrained bulk crystals in HSE06, plus any spin–orbit shift from r²SCAN in VASP, lined up by the atoms' potentials in each slab's middle, and followed to the interface along any field there.", "check_against_measurements": {"summary": "The valence offsets were compared with published measurements on 103 pairs, whatever face was measured, and the conduction offsets on 40, many of them derived from measured gaps. They were 0.91 and 0.93 eV off (root mean square). Half of the valence offsets were within 0.38 eV, but 19 missed by over 1 eV, and the worst by 3.9 eV. Sorted afterwards, those with a face that is said to be made neutral by a partly filled plane, or with a warning of a field, did no better than predicting no change, and those with a gap of over 6 eV were about 1.2 eV off. The work and the dipole are unchecked. About a fifth of the library was added after this comparison: most of its magnets, ordered alloys and semimetals, every crystal of over 24 atoms, and those with Pr, Nd or a noble gas.", "properties": {"valence offset": {"bar": "missed, with a mean error in a change of 0.92 eV, against a bar of 0.35 and 1.76 for predicting no change", "least_change_taken_as_resolved": "0.95 eV"}, "conduction offset": {"bar": "missed, with a mean error in a change of 0.70 eV, against a bar of 0.35 and 1.42 for predicting no change", "least_change_taken_as_resolved": "0.95 eV"}}}, "warnings": ["Nothing tests how far the two crystals would react in time, or whether this interface could be grown. Other faces, endings or oxygen contents can give very different values."], "caution": "Some of these results are doubtful; see the notes after them.", "substrate": {"formula": "RbIO3", "space_group": "R3m", "lattice_lengths_A": [6.315, 6.315, 7.751], "face": "(11-20)", "cells_in_the_ending": 1, "outer_planes_before_relaxing": "O, RbIO at 1.4 Å, O at 2.8 Å", "on_the_relaxed_bare_face": "each element's outermost atom lies at a depth of 0.0 Å for O, 1.1 Å for I and 1.2 Å for Rb", "hse06_gap_eV": 3.59, "r2scan_rvv10_gap_without_spin_orbit_coupling_eV": 3.05, "spin_orbit_coupling_included": true, "bare_ionisation_energy_eV": 6.68, "bare_electron_affinity_eV": 3.09}, "film": {"formula": "SnO2", "space_group": "P4_2/mnm", "lattice_lengths_A": [4.752, 4.752, 3.205], "face": "(110)", "cells_in_the_ending": 1, "outer_planes_before_relaxing": "O, Sn₂O₂ at 1.3 Å, O at 2.6 Å", "on_the_relaxed_bare_face": "each element's outermost atom lies at a depth of 0.0 Å for O and 1.2 Å for Sn", "note": "The lattice lengths are the unstrained crystal's, and the bare levels the strained film's.", "hse06_gap_eV": 2.85, "r2scan_rvv10_gap_without_spin_orbit_coupling_eV": 1.75, "spin_orbit_coupling_included": true, "bare_ionisation_energy_eV": 9.2, "bare_electron_affinity_eV": 6.35}, "fit": "4 cells of SnO₂(110) on 3 of RbIO₃(11-20), with [001] along [1-102], in 84.8 Å² and 234 atoms; the film is strained by −0.2% and −1.4% in the plane and +0.7% along its normal", "values": {"valence_offset_eV": -1.48, "conduction_offset_eV": -2.21, "work_of_separation_J_per_m2": 0.8, "shortest_distance_across_A": 2.07, "interface_dipole_eV": 1.05, "alignment": "staggered (type II), with the lower conduction edge in SnO₂ and the higher valence edge in RbIO₃"}, "standard_errors": {}, "definitions": {"valence_offset_eV": "The film's valence edge less the substrate's.", "conduction_offset_eV": "The film's conduction edge less the substrate's.", "work_of_separation_J_per_m2": "The energy to part the interface into two relaxed slabs, with the film still strained.", "shortest_distance_across_A": "The shortest distance between an atom of the substrate and one of the film.", "interface_dipole_eV": "How far joining raises the film's levels against the substrate's, from where a common vacuum level puts them."}, "search": ["the learned potential PET-MAD, with D3's dispersion, relaxed 32 placings, and has a work of separation of 0.78 J/m² for this one", "RbIO₃ ends, before relaxing and in one cell of its face, in O, RbIO at 1.4 Å, O at 2.8 Å", "SnO₂ ends, before relaxing and in one cell of its face, in O, Sn₂O₂ at 1.3 Å, O at 2.6 Å"], "other_endings": [], "bonding": "shortest distance across 2.07 Å (Sn–O, the film's atom first); contacts within 1.17 times their covalent radii and 0.7 Å of both atoms' shortest: Sn–O 2.4 per nm² at 2.07–2.11 Å, O–Rb 2.4 per nm² at 2.83–2.84 Å", "structure": {"cell_A": [[0.013, 6.324, 0.0], [-13.405, 0.0, 0.0], [0.0, 0.0, 53.76]], "symbols": "O Rb I O O O Rb I O O O Rb I O O O Rb I O O O Rb I O O O Rb I O O O Rb I O O O Rb I O O O Rb I O O O Rb I O O O Rb I O O O Rb I O O O Rb I O O O Rb I O O O Rb I O O O Rb I O O O Rb I O O O Rb I O O O Sn Sn O O O O Sn Sn O O O O Sn Sn O O O O Sn Sn O O O O Sn Sn O O O O Sn Sn O O O O Sn Sn O O O O Sn Sn O O O O Sn Sn O O O O Sn Sn O O O O Sn Sn O O O O Sn Sn O O O O Sn Sn O O O O Sn Sn O O O O Sn Sn O O O O Sn Sn O O O O Sn Sn O O O O Sn Sn O O O O Sn Sn O O O O Sn Sn O O O O Sn Sn O O O O Sn Sn O O O O Sn Sn O O O O Sn Sn O O O", "substrate_atoms": 90, "positions_from_the_learned_potential_A": [[-6.66, 1.74, 7.38], [-8.9, 3.22, 8.59], [-6.61, 0.27, 8.44], [-4.8, 6.24, 8.51], [-6.84, 1.08, 10.06], [-6.77, 4.35, 10.23], [-8.95, 6.26, 11.68], [-6.64, 3.22, 11.67], [-4.82, 2.99, 11.66], [-6.79, 4.41, 13.05], [-6.79, 1.25, 13.45], [-8.93, 3.16, 14.83], [-6.65, 0.08, 14.83], [-4.83, 6.19, 14.83], [-6.79, 1.25, 16.21], [-6.79, 4.41, 16.61], [-8.94, 0.0, 17.98], [-6.64, 3.24, 17.98], [-4.84, 3.03, 17.98], [-6.79, 4.41, 19.36], [-6.79, 1.25, 19.76], [-8.92, 3.2, 21.27], [-6.67, 0.15, 21.22], [-4.84, 6.24, 21.24], [-6.9, 1.39, 22.52], [-6.7, 4.99, 23.96], [-8.93, 0.19, 24.45], [-6.13, 3.64, 25.02], [-4.78, 3.04, 23.96], [-4.88, 4.57, 26.08], [-2.19, 1.74, 7.38], [-4.43, 3.22, 8.59], [-2.14, 0.27, 8.44], [-0.33, 6.24, 8.51], [-2.37, 1.08, 10.06], [-2.3, 4.35, 10.23], [-4.49, 6.26, 11.68], [-2.17, 3.22, 11.67], [-0.35, 2.99, 11.66], [-2.32, 4.41, 13.05], [-2.33, 1.25, 13.45], [-4.46, 3.16, 14.83], [-2.18, 0.08, 14.83], [-0.36, 6.19, 14.83], [-2.33, 1.25, 16.21], [-2.32, 4.41, 16.61], [-4.47, 0.0, 17.98], [-2.17, 3.24, 17.98], [-0.37, 3.03, 17.98], [-2.32, 4.41, 19.36], [-2.33, 1.25, 19.76], [-4.4, 3.13, 21.15], [-2.09, 0.08, 21.17], [-0.26, 6.16, 21.05], [-2.12, 1.28, 22.53], [-2.31, 4.19, 22.65], [-4.41, 0.36, 24.07], [-1.93, 3.89, 24.42], [-0.13, 3.59, 24.14], [-2.11, 5.63, 24.86], [-11.13, 1.74, 7.38], [-13.37, 3.22, 8.59], [-11.08, 0.27, 8.44], [-9.27, 6.24, 8.51], [-11.31, 1.08, 10.06], [-11.24, 4.35, 10.23], [-0.02, 6.26, 11.68], [-11.11, 3.22, 11.67], [-9.29, 2.99, 11.66], [-11.26, 4.41, 13.05], [-11.26, 1.25, 13.45], [-13.4, 3.16, 14.83], [-11.12, 0.08, 14.83], [-9.3, 6.19, 14.83], [-11.26, 1.25, 16.21], [-11.26, 4.41, 16.61], [-13.4, 0.0, 17.98], [-11.11, 3.24, 17.98], [-9.31, 3.03, 17.98], [-11.26, 4.41, 19.36], [-11.26, 1.25, 19.76], [-0.03, 3.18, 21.17], [-11.1, 0.15, 21.21], [-9.27, 6.21, 21.17], [-11.19, 1.42, 22.52], [-11.14, 4.68, 23.17], [-13.22, 0.47, 24.39], [-11.06, 3.43, 24.49], [-9.29, 3.08, 24.41], [-11.12, 4.63, 25.93], [-4.46, 4.33, 46.38], [-7.81, 4.33, 44.92], [-4.45, 5.91, 45.2], [-9.05, 5.91, 45.19], [-6.56, 5.91, 45.18], [-4.45, 4.33, 43.74], [-7.81, 4.33, 42.93], [-11.16, 4.33, 41.69], [-7.81, 5.91, 41.6], [-5.77, 5.91, 41.64], [-9.84, 5.91, 41.64], [-7.81, 4.33, 40.33], [-11.16, 4.33, 39.59], [-7.81, 4.33, 38.27], [-11.15, 5.91, 38.27], [-9.1, 5.91, 38.27], [-6.5, 5.92, 38.26], [-11.16, 4.33, 36.95], [-7.81, 4.33, 36.2], [-11.16, 4.33, 34.88], [-7.8, 5.91, 34.88], [-5.75, 5.91, 34.89], [-9.85, 5.92, 34.88], [-7.81, 4.33, 33.57], [-11.16, 4.33, 32.82], [-7.81, 4.33, 31.48], [-11.15, 5.89, 31.54], [-9.11, 5.91, 31.51], [-6.5, 5.91, 31.47], [-11.15, 4.33, 30.14], [-7.87, 4.32, 29.4], [-11.17, 4.34, 28.05], [-7.79, 5.93, 28.07], [-5.74, 5.98, 28.28], [-9.88, 5.94, 27.99], [-7.69, 4.34, 26.79], [-11.17, 4.33, 46.38], [-1.11, 4.33, 44.92], [-11.16, 5.91, 45.2], [-2.35, 5.91, 45.19], [-13.26, 5.91, 45.18], [-11.15, 4.33, 43.74], [-1.11, 4.33, 42.93], [-4.46, 4.33, 41.69], [-1.1, 5.91, 41.6], [-12.47, 5.91, 41.64], [-3.14, 5.91, 41.64], [-1.1, 4.33, 40.33], [-4.46, 4.33, 39.59], [-1.1, 4.33, 38.27], [-4.45, 5.91, 38.27], [-2.4, 5.91, 38.27], [-13.2, 5.92, 38.26], [-4.46, 4.33, 36.95], [-1.11, 4.33, 36.2], [-4.45, 4.33, 34.88], [-1.1, 5.91, 34.88], [-12.46, 5.91, 34.89], [-3.15, 5.92, 34.88], [-1.1, 4.33, 33.57], [-4.46, 4.33, 32.82], [-1.1, 4.33, 31.47], [-4.45, 5.9, 31.54], [-2.41, 5.9, 31.52], [-13.19, 5.91, 31.49], [-4.43, 4.32, 30.18], [-1.13, 4.33, 29.4], [-4.52, 4.34, 28.12], [-1.13, 5.89, 27.96], [-12.43, 5.95, 28.03], [-3.22, 5.93, 27.95], [-1.07, 4.24, 26.8], [-4.47, 1.17, 46.38], [-7.81, 1.17, 44.92], [-4.46, 2.75, 45.2], [-9.06, 2.75, 45.19], [-6.57, 2.75, 45.18], [-4.46, 1.17, 43.74], [-7.82, 1.17, 42.93], [-11.17, 1.17, 41.69], [-7.81, 2.75, 41.6], [-5.77, 2.75, 41.64], [-9.85, 2.75, 41.64], [-7.81, 1.17, 40.33], [-11.17, 1.17, 39.59], [-7.81, 1.17, 38.27], [-11.16, 2.75, 38.27], [-9.11, 2.74, 38.27], [-6.51, 2.76, 38.26], [-11.16, 1.17, 36.95], [-7.82, 1.17, 36.2], [-11.16, 1.17, 34.88], [-7.81, 2.75, 34.88], [-5.76, 2.74, 34.89], [-9.86, 2.76, 34.88], [-7.81, 1.17, 33.57], [-11.17, 1.17, 32.82], [-7.82, 1.17, 31.5], [-11.16, 2.77, 31.54], [-9.12, 2.76, 31.52], [-6.5, 2.75, 31.48], [-11.14, 1.17, 30.26], [-7.91, 1.18, 29.45], [-11.16, 1.16, 28.3], [-7.84, 2.73, 28.04], [-5.75, 2.7, 28.07], [-9.91, 2.72, 27.91], [-7.75, 1.16, 26.79], [-11.17, 1.17, 46.38], [-1.11, 1.17, 44.92], [-11.16, 2.75, 45.2], [-2.35, 2.75, 45.19], [-13.27, 2.75, 45.18], [-11.16, 1.17, 43.74], [-1.12, 1.17, 42.93], [-4.46, 1.17, 41.69], [-1.11, 2.75, 41.6], [-12.48, 2.75, 41.64], [-3.15, 2.75, 41.64], [-1.11, 1.17, 40.33], [-4.47, 1.17, 39.59], [-1.11, 1.17, 38.27], [-4.46, 2.75, 38.27], [-2.41, 2.74, 38.27], [-13.21, 2.76, 38.26], [-4.46, 1.17, 36.95], [-1.11, 1.17, 36.2], [-4.46, 1.17, 34.88], [-1.11, 2.75, 34.88], [-12.46, 2.74, 34.89], [-3.16, 2.76, 34.88], [-1.11, 1.17, 33.57], [-4.47, 1.17, 32.82], [-1.12, 1.16, 31.49], [-4.45, 2.76, 31.56], [-2.41, 2.75, 31.51], [-13.2, 2.74, 31.47], [-4.4, 1.18, 30.28], [-1.16, 1.13, 29.43], [-4.44, 1.18, 28.33], [-1.11, 2.7, 28.07], [-12.42, 2.71, 28.0], [-3.22, 2.74, 27.95], [-1.08, 1.18, 26.78]], "relaxed_positions_A": [[-6.66, 1.74, 7.38], [-8.9, 3.22, 8.59], [-6.61, 0.27, 8.44], [-4.8, 6.24, 8.51], [-6.84, 1.08, 10.06], [-6.77, 4.35, 10.23], [-8.95, 6.26, 11.68], [-6.64, 3.22, 11.67], [-4.82, 2.99, 11.66], [-6.79, 4.41, 13.05], [-6.79, 1.25, 13.45], [-8.93, 3.16, 14.83], [-6.65, 0.08, 14.83], [-4.83, 6.19, 14.83], [-6.79, 1.25, 16.21], [-6.79, 4.41, 16.61], [-8.94, 0.0, 17.98], [-6.64, 3.24, 17.98], [-4.84, 3.03, 17.98], [-6.79, 4.41, 19.36], [-6.79, 1.25, 19.76], [-8.93, 3.2, 21.21], [-6.67, 0.15, 21.21], [-4.85, 6.26, 21.25], [-6.9, 1.39, 22.51], [-6.68, 4.97, 23.96], [-8.93, 0.16, 24.4], [-6.13, 3.62, 24.98], [-4.78, 3.03, 23.94], [-4.89, 4.53, 26.06], [-2.19, 1.74, 7.38], [-4.43, 3.22, 8.59], [-2.14, 0.27, 8.44], [-0.33, 6.24, 8.51], [-2.37, 1.08, 10.06], [-2.3, 4.35, 10.23], [-4.49, 6.26, 11.68], [-2.17, 3.22, 11.67], [-0.35, 2.99, 11.66], [-2.32, 4.41, 13.05], [-2.33, 1.25, 13.45], [-4.46, 3.16, 14.83], [-2.18, 0.08, 14.83], [-0.36, 6.19, 14.83], [-2.33, 1.25, 16.21], [-2.32, 4.41, 16.61], [-4.47, 0.0, 17.98], [-2.17, 3.24, 17.98], [-0.37, 3.03, 17.98], [-2.32, 4.41, 19.36], [-2.33, 1.25, 19.76], [-4.42, 3.13, 21.09], [-2.11, 0.09, 21.16], [-0.29, 6.17, 21.07], [-2.15, 1.26, 22.53], [-2.33, 4.14, 22.61], [-4.4, 0.35, 24.08], [-1.95, 3.81, 24.35], [-0.15, 3.55, 24.12], [-2.14, 5.52, 24.85], [-11.13, 1.74, 7.38], [-13.37, 3.22, 8.59], [-11.08, 0.27, 8.44], [-9.27, 6.24, 8.51], [-11.31, 1.08, 10.06], [-11.24, 4.35, 10.23], [-0.02, 6.26, 11.68], [-11.11, 3.22, 11.67], [-9.29, 2.99, 11.66], [-11.26, 4.41, 13.05], [-11.26, 1.25, 13.45], [-13.4, 3.16, 14.83], [-11.12, 0.08, 14.83], [-9.3, 6.19, 14.83], [-11.26, 1.25, 16.21], [-11.26, 4.41, 16.61], [-13.4, 0.0, 17.98], [-11.11, 3.24, 17.98], [-9.31, 3.03, 17.98], [-11.26, 4.41, 19.36], [-11.26, 1.25, 19.76], [-0.02, 3.18, 21.11], [-11.1, 0.15, 21.19], [-9.29, 6.22, 21.17], [-11.2, 1.41, 22.51], [-11.1, 4.63, 23.21], [-13.26, 0.42, 24.32], [-11.05, 3.39, 24.51], [-9.3, 3.03, 24.47], [-11.14, 4.59, 25.93], [-4.47, 4.32, 46.37], [-7.81, 4.32, 44.91], [-4.46, 5.9, 45.19], [-9.05, 5.9, 45.18], [-6.56, 5.9, 45.17], [-4.46, 4.32, 43.73], [-7.82, 4.32, 42.91], [-11.16, 4.32, 41.68], [-7.81, 5.9, 41.59], [-5.77, 5.9, 41.63], [-9.85, 5.9, 41.62], [-7.81, 4.32, 40.32], [-11.17, 4.32, 39.57], [-7.81, 4.32, 38.26], [-11.16, 5.9, 38.26], [-9.11, 5.89, 38.26], [-6.5, 5.91, 38.25], [-11.16, 4.32, 36.94], [-7.81, 4.32, 36.19], [-11.16, 4.32, 34.87], [-7.81, 5.9, 34.87], [-5.76, 5.89, 34.87], [-9.86, 5.91, 34.87], [-7.81, 4.32, 33.55], [-11.17, 4.32, 32.81], [-7.81, 4.32, 31.46], [-11.16, 5.88, 31.52], [-9.12, 5.89, 31.51], [-6.5, 5.9, 31.47], [-11.14, 4.31, 30.13], [-7.87, 4.3, 29.4], [-11.18, 4.33, 28.03], [-7.79, 5.92, 28.05], [-5.75, 5.96, 28.27], [-9.88, 5.93, 27.99], [-7.7, 4.33, 26.78], [-11.17, 4.32, 46.37], [-1.11, 4.32, 44.91], [-11.16, 5.9, 45.19], [-2.35, 5.9, 45.18], [-13.27, 5.9, 45.17], [-11.16, 4.32, 43.73], [-1.11, 4.32, 42.91], [-4.46, 4.32, 41.68], [-1.11, 5.9, 41.59], [-12.47, 5.9, 41.63], [-3.15, 5.9, 41.62], [-1.11, 4.32, 40.32], [-4.46, 4.32, 39.57], [-1.11, 4.32, 38.26], [-4.46, 5.9, 38.26], [-2.41, 5.89, 38.26], [-13.21, 5.91, 38.25], [-4.46, 4.32, 36.94], [-1.11, 4.32, 36.19], [-4.46, 4.32, 34.87], [-1.1, 5.9, 34.87], [-12.46, 5.89, 34.87], [-3.15, 5.91, 34.87], [-1.11, 4.32, 33.55], [-4.46, 4.32, 32.81], [-1.11, 4.32, 31.45], [-4.45, 5.88, 31.52], [-2.42, 5.89, 31.53], [-13.19, 5.89, 31.49], [-4.43, 4.31, 30.16], [-1.14, 4.31, 29.41], [-4.52, 4.32, 28.09], [-1.13, 5.87, 27.94], [-12.44, 5.94, 28.05], [-3.22, 5.91, 27.95], [-1.03, 4.22, 26.81], [-4.47, 1.16, 46.37], [-7.82, 1.16, 44.91], [-4.46, 2.74, 45.19], [-9.06, 2.74, 45.18], [-6.57, 2.74, 45.17], [-4.46, 1.15, 43.73], [-7.82, 1.16, 42.91], [-11.17, 1.16, 41.68], [-7.82, 2.74, 41.59], [-5.78, 2.74, 41.63], [-9.85, 2.74, 41.62], [-7.82, 1.16, 40.32], [-11.17, 1.16, 39.57], [-7.82, 1.16, 38.26], [-11.16, 2.74, 38.26], [-9.12, 2.73, 38.26], [-6.51, 2.74, 38.25], [-11.17, 1.16, 36.94], [-7.82, 1.16, 36.19], [-11.17, 1.16, 34.87], [-7.81, 2.74, 34.87], [-5.76, 2.73, 34.87], [-9.86, 2.74, 34.87], [-7.82, 1.16, 33.55], [-11.17, 1.16, 32.81], [-7.83, 1.16, 31.48], [-11.17, 2.76, 31.52], [-9.13, 2.75, 31.52], [-6.5, 2.73, 31.48], [-11.14, 1.16, 30.24], [-7.91, 1.17, 29.44], [-11.16, 1.15, 28.29], [-7.84, 2.71, 28.02], [-5.76, 2.68, 28.08], [-9.91, 2.71, 27.91], [-7.74, 1.14, 26.78], [-11.18, 1.16, 46.37], [-1.12, 1.16, 44.91], [-11.17, 2.74, 45.19], [-2.36, 2.74, 45.18], [-13.27, 2.74, 45.17], [-11.16, 1.15, 43.73], [-1.12, 1.16, 42.91], [-4.47, 1.16, 41.68], [-1.11, 2.74, 41.59], [-12.48, 2.74, 41.63], [-3.15, 2.74, 41.62], [-1.12, 1.16, 40.32], [-4.47, 1.16, 39.57], [-1.11, 1.16, 38.26], [-4.46, 2.74, 38.26], [-2.41, 2.73, 38.26], [-13.21, 2.74, 38.25], [-4.47, 1.16, 36.94], [-1.12, 1.16, 36.19], [-4.47, 1.16, 34.87], [-1.11, 2.74, 34.87], [-12.47, 2.73, 34.87], [-3.16, 2.74, 34.87], [-1.12, 1.16, 33.55], [-4.47, 1.16, 32.81], [-1.12, 1.15, 31.47], [-4.45, 2.75, 31.53], [-2.42, 2.74, 31.52], [-13.21, 2.73, 31.47], [-4.4, 1.17, 30.26], [-1.17, 1.12, 29.42], [-4.45, 1.16, 28.3], [-1.11, 2.69, 28.05], [-12.42, 2.69, 28.02], [-3.22, 2.72, 27.93], [-1.08, 1.15, 26.77]], "largest_force_eV_per_A": 0.033}, "notes_on_the_results": {"warnings": ["The joined cell has rearranged, moving an atom of O in RbIO₃ by 1.9 Å, and another search could end elsewhere."]}, "run_times": ["structure search with the learned potential PET-MAD and D3 (234 atoms): 533 s on 16 vCPUs (Intel Xeon).", "r²SCAN+rVV10 potentials and edges of a bulk crystal in our DFT code, 2 runs (5 to 6 atoms): 5 to 6 s each on 16 vCPUs (AMD EPYC, Intel Xeon).", "HSE06 band edges of a bulk crystal in our DFT code, 2 runs (5 to 6 atoms): 5 to 7 s each on 16 vCPUs (AMD EPYC).", "r²SCAN+rVV10 relaxation of a slab in our DFT code, 3 runs (90 to 234 atoms): 148 to 1,350 s each on 16 vCPUs (AMD EPYC, Intel Xeon).", "r²SCAN+rVV10 single point of a slab in our DFT code, 3 runs (90 to 234 atoms): 65 to 279 s each on 16 vCPUs (AMD EPYC, Intel Xeon)."]}